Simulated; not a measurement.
{"material": "amorphous As₂₇Ge₉Te₆₄", "family": "chalcogenide glasses", "design": {"Ge": 9, "As": 27, "Sb": 0, "Si": 0, "Ga": 0, "chalcogens": {"Te": 100}}, "nominal_atomic_percent": {"As": 27, "Ge": 9, "Te": 64.0}, "method": "One small cell of this glass, which a learned potential quenched from the melt. r²SCAN-D3 in the DFT code relaxed the atoms without spin, in a cell whose volume the potential had set, and HSE06 was run on the result. A gap lies between a cell's highest filled and lowest empty levels at Γ. The gap without tail states leaves about four orbitals per hundred atoms out of each band. The formation energy is from the elements' crystals, with no correction. The quench is many orders of magnitude faster than any real melt's, and the glass has no hydrogen or pores, so a deposited film may be denser or lighter. This composition may crystallise or unmix when it is really melted. In tests r²SCAN-D3 lowered the potential's resting cells by 20 to 75 meV/atom, so the potential's structures are approximate.", "check_against_measurements": "None of these values has been checked against measurements.", "atoms_in_the_cell": {"As": 22, "Ge": 7, "Te": 52}, "shows_crystalline_order": false, "formation_energy_ev_per_atom": 0.095, "r2scan_gap_ev": 0.628, "r2scan_gap_without_tail_states_ev": 1.023, "hse06_gap_ev": 0.974, "hse06_gap_without_tail_states_ev": 1.375, "relaxation": {"converged": true, "steps": 12, "energy_change_ev": -2.248, "largest_force_left_ev_per_angstrom": 0.049}, "structure_from_the_learned_potential": {"cubic_cell_side_angstrom": 13.965, "positions_angstrom": {"As": [[11.39, 10.824, 9.867], [2.908, 7.671, 13.791], [9.498, 12.431, 7.242], [5.689, 12.528, 4.503], [12.901, 4.568, 13.876], [3.282, 7.19, 3.784], [3.18, 8.922, 1.99], [11.297, 8.691, 11.187], [10.714, 10.639, 0.302], [9.968, 1.401, 2.59], [8.92, 10.856, 5.368], [2.626, 4.084, 6.921], [2.726, 0.906, 0.036], [4.053, 12.36, 2.555], [7.98, 11.312, 8.905], [7.644, 3.654, 0.978], [1.527, 1.755, 7.573], [7.994, 12.225, 3.513], [9.58, 2.233, 0.272], [9.356, 11.677, 10.979], [4.084, 0.826, 2.141], [10.205, 9.187, 2.274]], "Ge": [[3.532, 5.377, 0.534], [0.083, 3.157, 10.842], [6.582, 7.939, 9.453], [1.221, 5.803, 3.381], [11.026, 5.375, 3.214], [5.205, 4.606, 10.566], [11.611, 1.635, 8.104]], "Te": [[4.841, 13.134, 8.623], [8.767, 8.878, 8.325], [7.788, 0.428, 6.866], [8.881, 2.73, 10.666], [10.602, 0.567, 10.282], [12.564, 3.943, 8.833], [10.247, 6.23, 5.568], [1.281, 11.511, 9.526], [8.951, 9.497, 12.588], [12.756, 9.313, 13.287], [5.459, 11.73, 0.424], [13.436, 7.4, 9.338], [13.234, 0.071, 6.918], [6.804, 0.952, 11.463], [4.741, 7.165, 7.672], [2.026, 1.302, 3.798], [13.084, 12.453, 11.043], [4.348, 3.337, 5.094], [1.696, 3.894, 1.681], [2.116, 1.655, 10.148], [6.443, 4.514, 6.671], [0.69, 5.44, 12.022], [0.728, 9.877, 2.275], [5.471, 8.021, 13.251], [8.102, 0.099, 13.812], [7.499, 5.843, 10.722], [5.206, 5.926, 2.468], [7.627, 9.902, 2.352], [5.494, 2.672, 8.834], [1.302, 11.139, 4.73], [7.812, 2.679, 3.406], [12.006, 2.954, 3.239], [9.688, 2.405, 6.511], [10.649, 5.548, 12.846], [3.183, 13.94, 6.523], [5.403, 10.042, 5.33], [3.193, 6.111, 9.842], [12.881, 2.091, 12.909], [5.341, 9.674, 11.013], [9.141, 5.905, 1.276], [13.001, 7.009, 2.538], [1.128, 12.787, 0.465], [1.302, 8.737, 6.103], [1.419, 9.021, 10.624], [13.81, 13.871, 2.627], [4.257, 10.481, 7.86], [7.649, 6.515, 4.8], [0.439, 4.763, 5.635], [12.678, 8.893, 7.094], [4.124, 13.252, 12.429], [4.672, 3.609, 12.93], [11.245, 10.736, 4.158]]}}, "structure_relaxed_by_dft": {"cubic_cell_side_angstrom": 13.965, "positions_angstrom": {"As": [[11.319, 10.958, 9.817], [3.046, 7.71, 13.666], [9.505, 12.506, 7.288], [5.575, 12.384, 4.525], [12.908, 4.448, 0.126], [3.418, 7.086, 3.675], [3.338, 8.827, 1.915], [11.168, 8.888, 11.266], [10.86, 10.9, 0.369], [10.073, 1.257, 2.384], [8.889, 10.896, 5.438], [2.612, 4.007, 7.331], [2.637, 0.902, 0.107], [3.959, 12.249, 2.556], [7.979, 11.466, 9.024], [7.74, 3.701, 1.055], [1.453, 1.761, 7.637], [7.919, 12.344, 3.673], [9.56, 2.292, 0.119], [9.445, 12.073, 10.989], [3.906, 0.759, 2.296], [10.314, 9.432, 2.32]], "Ge": [[3.453, 5.327, 0.316], [13.924, 3.01, 10.889], [6.495, 7.93, 9.517], [1.32, 5.688, 3.461], [11.225, 5.353, 3.257], [5.131, 4.64, 10.595], [11.662, 1.455, 7.662]], "Te": [[5.022, 13.079, 8.596], [8.673, 8.961, 8.495], [7.834, 0.509, 6.778], [8.984, 2.648, 10.559], [10.781, 0.566, 10.048], [12.707, 3.701, 8.676], [10.223, 6.287, 5.49], [1.143, 11.5, 8.9], [8.921, 9.968, 12.781], [12.799, 9.472, 13.236], [5.504, 11.748, 0.486], [13.266, 7.718, 9.509], [12.943, 13.755, 6.279], [6.795, 1.138, 11.343], [4.549, 7.06, 7.934], [1.822, 1.031, 3.881], [13.242, 12.52, 10.652], [4.05, 3.849, 5.172], [1.73, 3.858, 1.62], [1.984, 1.511, 10.212], [6.5, 4.061, 6.531], [0.403, 5.361, 11.976], [0.927, 9.779, 2.307], [5.639, 7.862, 13.431], [7.692, 0.445, 13.948], [7.479, 5.813, 10.622], [5.18, 5.75, 2.273], [7.713, 9.992, 2.437], [5.097, 2.762, 8.79], [1.578, 10.753, 4.81], [7.957, 2.466, 3.34], [12.059, 2.889, 2.995], [9.683, 2.602, 6.434], [10.684, 5.657, 13.181], [3.23, 0.061, 6.615], [5.692, 9.952, 5.488], [3.188, 6.341, 10.224], [12.844, 1.997, 13.041], [5.486, 9.612, 11.264], [9.168, 5.984, 1.599], [13.148, 7.057, 2.637], [1.159, 12.726, 0.388], [1.14, 8.343, 6.049], [1.643, 9.261, 10.333], [13.69, 13.597, 2.573], [4.395, 10.467, 7.938], [7.654, 6.197, 4.578], [0.46, 4.734, 5.744], [12.641, 9.004, 7.161], [4.052, 13.233, 12.529], [4.73, 3.489, 12.887], [11.235, 11.111, 4.171]]}}, "run_times": ["a learned potential's quench at 0.5 K/ps in LAMMPS, 4 melts to a run, 4 runs (400 atoms): 4,526 to 5,447 s each on 4 vCPUs (AMD EPYC, Intel Xeon).", "a learned potential's quench of 6 small cells in LAMMPS (81 atoms): 200 s on 4 vCPUs (AMD EPYC).", "r²SCAN-D3 relaxation, 6 runs (81 to 82 atoms): 174 to 308 s each on 16 vCPUs (AMD EPYC, Intel Xeon).", "r²SCAN-D3 single point, 6 runs (81 to 82 atoms): 12 to 28 s each on 16 vCPUs (AMD EPYC, Intel Xeon).", "HSE06 single point, 6 runs (81 to 82 atoms): 34 to 125 s each on 16 vCPUs (AMD EPYC, Intel Xeon)."]}